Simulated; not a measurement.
{"material": "Pnma Ir₂Si(001) on R3m Sb₂TeSe₂(0001)", "family": "metals on semiconductors and insulators", "design": {"substrate": "Sb2TeSe2", "film": "Ir2Si", "fit": 1}, "method": "One abrupt interface between two stoichiometric slabs in vacuum, at 0 K, with the film strained to the substrate. Indices are on the axes of each space group's standard setting. Each crystal was relaxed beforehand in r²SCAN+rVV10 in VASP. The learned potential PET-MAD ranked its faces and endings, and with D3 chose the arrangement, and but for magnetic metals and some other magnets set the film's thinning and inner displacements and each slab's far face, which DFT holds as they are. r²SCAN+rVV10 in our DFT code (PAW, 480 eV, dipole correction) relaxed up to 6 Å on each side of the interface, and the same atoms of each slab alone, for up to three pairs of endings. The values are those of the pair with the highest work of separation less the cost of its two cuts, which is the potential's less what the bare slabs gain in DFT. Band edges are those of the unstrained bulk crystals in HSE06, plus any spin–orbit shift, lined up by the atoms' potentials in each slab's middle, and followed to the interface along any field there. The spin–orbit shifts of Sb₂TeSe₂ are HSE06's own, on that build. They're how far the whole zone's edges move, against the mean potential, when the coupling is turned on. A bare slab's levels follow its field only until a band edge reaches the Fermi level, but the dipole follows it all the way, as the joined cell's levels do.", "check_against_measurements": {"summary": "The barriers were compared with published measurements on 249 pairs, whatever face was measured and with a pair's two barriers related by its measured gap, and were 0.45 eV off for electrons and 0.53 for holes (root mean square), with the largest misses on wide gaps. Their differences between two substrates under one metal beat predicting none, though for electrons only narrowly without the gaps of over 5 eV, but those between two metals on one substrate didn't: they were 0.44 eV off against 0.38, though 70% of those measured at 0.2 eV or more had the right sign. The works were compared with those of 62 pairs, mostly from liquid drops on ceramics or glass and then raised by 28% (the median by which the solid metals' calculated surface energies exceed their liquids' measured surface tensions), and were 0.76 J/m² too high on average, most of all on nitrides, SiC and diamond, and their differences were worse than predicting none (1.04 against 0.54 J/m²). The dipole is unchecked. Where two metals' barriers were calculated to differ by 0.65 eV or more, the measured difference was typically a third of that, so a ranking of metals is the calculation's, and may not hold in real contacts. The 25 electron barriers that were calculated at 0.6 eV or less, with 1.5 eV or more for holes, were 0.5 eV too low on average. About a fifth of the library was added after this comparison: most of its magnets, ordered alloys and semimetals, every crystal of over 24 atoms, and those with Pr, Nd or a noble gas. Eleven electron barriers with those metals, seven of them Cr's, were then 0.77 eV off, or 0.43 without Cr on BN, which was 2.2 eV too low. Three more were stopped unfinished.", "properties": {"electron barrier": {"bar": "missed, with an error in a change of substrate of 0.63 eV, against a bar of 0.40 and 1.31 for predicting no change", "least_change_taken_as_resolved": "0.65 eV"}, "hole barrier": {"bar": "missed, with an error in a change of substrate of 0.80 eV, against a bar of 0.40 and 1.71 for predicting no change", "least_change_taken_as_resolved": "0.8 eV"}}, "failed": {"a barrier's change between two metals on one substrate": "an error of 0.44 eV, against a bar of 0.40 and 0.38 for predicting no change", "work of separation": "an error in a change of 1.04 J/m², against a bar of 0.45 and 0.54 for predicting no change"}}, "known_limit": "Against measurements of liquid metals on crystals with a gap, this method's works of separation did worse than predicting no change. They are those of ideal, clean faces, and can be many times the measured ones, above all on diamond, SiC and nitrides. Our DFT code often warns that a k-mesh, which is shifted off Γ, lacks the crystal's symmetry. For 107 bulk crystals with that warning, the HSE06 gaps were within 0.1 eV of VASP's. Its effect on the slabs is untested.", "warnings": ["Nothing tests how far the two crystals would react in time, or whether this interface could be grown. Other faces, endings or oxygen contents can give very different values."], "caution": "Some of these results are doubtful; see the notes after them.", "substrate": {"formula": "Sb2TeSe2", "space_group": "R3m", "lattice_lengths_A": [4.113, 4.113, 29.757], "face": "(0001)", "cells_in_the_ending": 1, "outer_planes_before_relaxing": "Te, Sb at 1.8 Å", "on_the_relaxed_bare_face": "each element's outermost atom lies at a depth of 0.0 Å for Te, 1.8 Å for Sb and 3.6 Å for Se", "hse06_gap_eV": 0.33, "r2scan_rvv10_gap_without_spin_orbit_coupling_eV": 0.57, "spin_orbit_coupling_included": true, "bare_ionisation_energy_eV": null, "bare_electron_affinity_eV": null}, "film": {"formula": "Ir2Si", "space_group": "Pnma", "lattice_lengths_A": [5.265, 3.976, 7.646], "face": "(001)", "cells_in_the_ending": 1, "outer_planes_before_relaxing": "IrSi, Ir at 1.0 Å, Ir at 1.7 Å, IrSi at 2.6 Å", "on_the_relaxed_bare_face": "each element's outermost atom lies at a depth of 0.0 Å for Ir and 0.1 Å for Si", "note": "The lattice lengths are the unstrained crystal's, and the bare levels the strained film's.", "bare_work_function_eV": 5.23}, "fit": "4 cells of Ir₂Si(001) on 6 of Sb₂TeSe₂(0001), with [010] along [1-210], in 87.9 Å² and 186 atoms; the film is strained by +3.5% and +1.5% in the plane and −2.5% along its normal", "values": {"electron_barrier_eV": 0.07, "hole_barrier_eV": 0.26, "work_of_separation_J_per_m2": 1.19, "shortest_distance_across_A": 2.56, "interface_dipole_eV": 0.55}, "standard_errors": {"electron_barrier_eV": 0.05, "hole_barrier_eV": 0.05, "interface_dipole_eV": 0.05}, "definitions": {"electron_barrier_eV": "The substrate's conduction edge less the Fermi level.", "hole_barrier_eV": "The Fermi level less the substrate's valence edge.", "work_of_separation_J_per_m2": "The energy to part the interface into two relaxed slabs, with the film still strained.", "shortest_distance_across_A": "The shortest distance between an atom of the substrate and one of the film.", "interface_dipole_eV": "How far joining raises the film's levels against the substrate's, from where a common vacuum level puts them.", "standard_errors": "Rough allowances for tied endings, a field in a slab, charge in r²SCAN's bands or a semimetal's gap on the k-mesh. They aren't statistical, and leave out the method's own error."}, "search": ["the learned potential PET-MAD, with D3's dispersion, relaxed 32 placings, and has a work of separation of 1.24 J/m² for this one", "Sb₂TeSe₂ ends, before relaxing and in one cell of its face, in Te, Sb at 1.8 Å", "Ir₂Si ends, before relaxing and in one cell of its face, in IrSi, Ir at 1.0 Å, Ir at 1.7 Å, IrSi at 2.6 Å"], "other_endings": [], "bonding": "shortest distance across 2.56 Å (Ir–Te, the film's atom first); contacts within 1.17 times their covalent radii and 0.7 Å of both atoms' shortest: Ir–Te 9.1 per nm² at 2.56–2.64 Å", "structure": {"cell_A": [[4.113, 0.0, 0.0], [0.0, 21.374, 0.0], [0.0, 0.0, 56.0]], "symbols": "Se Sb Se Sb Te Se Sb Se Sb Te Se Sb Se Sb Te Se Sb Se Sb Te Se Sb Se Sb Te Se Sb Se Sb Te Se Sb Se Sb Te Se Sb Se Sb Te Se Sb Se Sb Te Se Sb Se Sb Te Se Sb Se Sb Te Se Sb Se Sb Te Se Sb Se Sb Te Se Sb Se Sb Te Se Sb Se Sb Te Se Sb Se Sb Te Se Sb Se Sb Te Se Sb Se Sb Te Ir Si Ir Ir Si Ir Ir Si Ir Ir Si Ir Ir Si Ir Ir Si Ir Ir Si Ir Ir Si Ir Ir Si Ir Ir Si Ir Ir Si Ir Ir Si Ir Ir Si Ir Ir Si Ir Ir Si Ir Ir Si Ir Ir Si Ir Ir Si Ir Ir Si Ir Ir Si Ir Ir Si Ir Ir Si Ir Ir Si Ir Ir Si Ir Ir Si Ir Ir Si Ir Ir Si Ir Ir Si Ir Ir Si Ir Ir Si Ir Ir Si Ir Ir Si Ir", "substrate_atoms": 90, "positions_from_the_learned_potential_A": [[0.01, 2.37, 6.52], [2.06, 3.56, 8.01], [2.06, 1.19, 9.84], [0.0, 2.37, 11.69], [0.0, 0.0, 13.46], [2.06, 1.19, 16.45], [4.11, 2.37, 17.96], [0.0, 0.0, 19.76], [2.06, 1.19, 21.61], [0.0, 2.37, 23.38], [0.0, 0.0, 26.37], [2.06, 1.19, 27.88], [0.01, 2.37, 29.61], [4.1, 20.17, 32.45], [2.06, 1.24, 33.55], [2.06, 5.94, 6.52], [0.0, 7.12, 8.01], [0.01, 4.75, 9.84], [2.06, 5.94, 11.69], [2.06, 3.56, 13.46], [0.0, 4.75, 16.45], [2.06, 5.94, 17.96], [2.06, 3.56, 19.76], [0.0, 4.75, 21.61], [2.06, 5.94, 23.38], [2.06, 3.56, 26.37], [4.11, 4.75, 27.88], [2.07, 5.96, 29.65], [2.07, 3.4, 31.55], [0.02, 4.66, 33.28], [0.01, 9.5, 6.52], [2.06, 10.69, 8.01], [2.06, 8.31, 9.84], [0.0, 9.5, 11.69], [0.0, 7.12, 13.46], [2.06, 8.31, 16.45], [4.11, 9.5, 17.96], [0.0, 7.12, 19.76], [2.06, 8.31, 21.61], [0.0, 9.5, 23.38], [0.0, 7.12, 26.37], [2.06, 8.31, 27.88], [3.98, 9.58, 29.78], [0.04, 7.05, 31.71], [2.11, 8.19, 33.52], [2.06, 13.06, 6.52], [0.0, 14.25, 8.01], [0.01, 11.88, 9.84], [2.06, 13.06, 11.69], [2.06, 10.69, 13.46], [0.0, 11.87, 16.45], [2.06, 13.06, 17.96], [2.06, 10.69, 19.76], [0.0, 11.87, 21.61], [2.06, 13.06, 23.38], [2.06, 10.69, 26.37], [4.11, 11.87, 27.88], [2.07, 12.93, 29.7], [2.59, 10.95, 31.59], [4.1, 12.78, 34.44], [0.01, 16.62, 6.52], [2.06, 17.81, 8.01], [2.06, 15.44, 9.84], [0.0, 16.62, 11.69], [0.0, 14.25, 13.46], [2.06, 15.44, 16.45], [4.11, 16.62, 17.96], [0.0, 14.25, 19.76], [2.06, 15.44, 21.61], [0.0, 16.62, 23.38], [0.0, 14.25, 26.37], [2.06, 15.44, 27.88], [4.11, 16.51, 29.68], [4.1, 14.39, 31.53], [2.05, 15.68, 33.09], [2.06, 20.19, 6.52], [0.0, 21.37, 8.01], [0.01, 19.0, 9.84], [2.06, 20.19, 11.69], [2.06, 17.81, 13.46], [0.0, 19.0, 16.45], [2.06, 20.19, 17.96], [2.06, 17.81, 19.76], [0.0, 19.0, 21.61], [2.06, 20.19, 23.38], [2.06, 17.81, 26.37], [4.11, 19.0, 27.88], [2.05, 20.24, 29.48], [2.05, 18.36, 31.42], [4.11, 18.24, 34.56], [4.11, 15.86, 49.48], [4.11, 18.3, 49.38], [2.05, 14.29, 48.83], [2.05, 17.07, 48.1], [4.1, 15.79, 47.21], [4.11, 18.7, 47.01], [2.05, 15.07, 46.01], [2.05, 17.98, 45.83], [4.11, 16.75, 45.02], [4.1, 19.44, 44.32], [2.05, 15.33, 43.56], [2.05, 17.74, 43.39], [4.1, 16.06, 42.27], [4.1, 18.48, 42.09], [2.05, 14.36, 41.34], [2.05, 17.03, 40.61], [4.1, 15.79, 39.81], [4.1, 18.74, 39.66], [2.04, 15.01, 38.59], [2.05, 18.02, 38.45], [4.11, 16.73, 37.58], [4.11, 19.65, 36.78], [2.06, 15.45, 36.25], [2.05, 17.82, 36.12], [4.11, 21.21, 49.48], [4.11, 2.26, 49.38], [2.05, 19.63, 48.83], [2.05, 1.04, 48.1], [4.1, 21.13, 47.21], [4.11, 2.66, 47.01], [2.05, 20.42, 46.01], [2.05, 1.95, 45.83], [4.11, 0.72, 45.02], [4.1, 3.41, 44.32], [2.05, 20.67, 43.56], [2.05, 1.71, 43.39], [4.1, 0.03, 42.27], [4.1, 2.45, 42.09], [2.05, 19.71, 41.34], [2.05, 1.03, 40.63], [4.1, 21.18, 39.83], [4.11, 2.73, 39.67], [2.05, 20.46, 38.64], [2.05, 2.01, 38.45], [4.11, 0.8, 37.56], [4.11, 3.5, 36.78], [2.05, 20.93, 36.33], [2.05, 1.92, 36.04], [4.11, 5.18, 49.48], [4.11, 7.61, 49.38], [2.05, 3.6, 48.83], [2.05, 6.38, 48.1], [4.1, 5.1, 47.21], [4.11, 8.01, 47.01], [2.05, 4.39, 46.01], [2.05, 7.29, 45.83], [4.11, 6.06, 45.02], [4.1, 8.75, 44.32], [2.05, 4.64, 43.56], [2.05, 7.05, 43.39], [4.1, 5.38, 42.27], [4.1, 7.79, 42.09], [2.05, 3.68, 41.34], [2.05, 6.36, 40.61], [4.11, 5.17, 39.8], [4.11, 8.03, 39.66], [2.05, 4.43, 38.6], [2.05, 7.31, 38.41], [4.11, 6.06, 37.49], [4.11, 8.8, 36.89], [2.05, 4.79, 36.23], [2.05, 7.21, 36.04], [4.11, 10.52, 49.48], [4.11, 12.95, 49.38], [2.05, 8.94, 48.83], [2.05, 11.73, 48.1], [4.1, 10.45, 47.21], [4.11, 13.35, 47.01], [2.05, 9.73, 46.01], [2.05, 12.63, 45.83], [4.11, 11.41, 45.02], [4.1, 14.1, 44.32], [2.05, 9.98, 43.56], [2.05, 12.39, 43.39], [4.1, 10.72, 42.27], [4.1, 13.14, 42.09], [2.05, 9.02, 41.34], [2.05, 11.71, 40.63], [4.1, 10.48, 39.83], [4.1, 13.37, 39.68], [2.05, 9.74, 38.65], [2.05, 12.6, 38.37], [4.11, 11.4, 37.58], [4.11, 14.18, 36.71], [2.05, 9.94, 36.26], [2.05, 12.28, 35.98]], "relaxed_positions_A": [[0.01, 2.37, 6.52], [2.06, 3.56, 8.01], [2.06, 1.19, 9.84], [0.0, 2.37, 11.69], [0.0, 0.0, 13.46], [2.06, 1.19, 16.45], [4.11, 2.37, 17.96], [0.0, 0.0, 19.76], [2.06, 1.19, 21.61], [0.0, 2.37, 23.38], [0.0, 0.0, 26.37], [2.06, 1.19, 27.88], [0.01, 2.36, 29.66], [4.11, 20.35, 32.64], [2.06, 1.32, 33.55], [2.06, 5.94, 6.52], [0.0, 7.12, 8.01], [0.01, 4.75, 9.84], [2.06, 5.94, 11.69], [2.06, 3.56, 13.46], [0.0, 4.75, 16.45], [2.06, 5.94, 17.96], [2.06, 3.56, 19.76], [0.0, 4.75, 21.61], [2.06, 5.94, 23.38], [2.06, 3.56, 26.37], [4.11, 4.75, 27.88], [2.07, 5.96, 29.74], [2.07, 3.51, 31.47], [0.02, 4.67, 33.32], [0.01, 9.5, 6.52], [2.06, 10.69, 8.01], [2.06, 8.31, 9.84], [0.0, 9.5, 11.69], [0.0, 7.12, 13.46], [2.06, 8.31, 16.45], [4.11, 9.5, 17.96], [0.0, 7.12, 19.76], [2.06, 8.31, 21.61], [0.0, 9.5, 23.38], [0.0, 7.12, 26.37], [2.06, 8.31, 27.88], [4.0, 9.59, 29.78], [0.06, 7.11, 31.85], [2.12, 8.23, 33.69], [2.06, 13.06, 6.52], [0.0, 14.25, 8.01], [0.01, 11.88, 9.84], [2.06, 13.06, 11.69], [2.06, 10.69, 13.46], [0.0, 11.87, 16.45], [2.06, 13.06, 17.96], [2.06, 10.69, 19.76], [0.0, 11.87, 21.61], [2.06, 13.06, 23.38], [2.06, 10.69, 26.37], [4.11, 11.87, 27.88], [2.07, 12.98, 29.68], [2.74, 11.12, 31.51], [4.13, 12.83, 34.54], [0.01, 16.62, 6.52], [2.06, 17.81, 8.01], [2.06, 15.44, 9.84], [0.0, 16.62, 11.69], [0.0, 14.25, 13.46], [2.06, 15.44, 16.45], [4.11, 16.62, 17.96], [0.0, 14.25, 19.76], [2.06, 15.44, 21.61], [0.0, 16.62, 23.38], [0.0, 14.25, 26.37], [2.06, 15.44, 27.88], [4.12, 16.57, 29.71], [4.13, 14.44, 31.45], [2.08, 15.59, 33.12], [2.06, 20.19, 6.52], [0.0, 21.37, 8.01], [0.01, 19.0, 9.84], [2.06, 20.19, 11.69], [2.06, 17.81, 13.46], [0.0, 19.0, 16.45], [2.06, 20.19, 17.96], [2.06, 17.81, 19.76], [0.0, 19.0, 21.61], [2.06, 20.19, 23.38], [2.06, 17.81, 26.37], [4.11, 19.0, 27.88], [2.06, 20.26, 29.49], [2.06, 18.58, 31.5], [4.11, 18.24, 34.6], [4.12, 15.84, 49.56], [4.12, 18.28, 49.46], [2.06, 14.27, 48.91], [2.06, 17.05, 48.18], [4.12, 15.77, 47.29], [4.12, 18.68, 47.09], [2.06, 15.05, 46.09], [2.06, 17.96, 45.91], [4.12, 16.73, 45.1], [4.12, 19.42, 44.4], [2.06, 15.31, 43.64], [2.06, 17.72, 43.47], [4.11, 16.04, 42.35], [4.12, 18.46, 42.17], [2.06, 14.34, 41.42], [2.06, 17.02, 40.69], [4.11, 15.77, 39.9], [4.11, 18.71, 39.74], [2.05, 15.02, 38.67], [2.06, 18.01, 38.49], [4.11, 16.73, 37.66], [4.11, 19.6, 36.85], [2.07, 15.44, 36.34], [2.05, 17.77, 36.15], [4.12, 21.19, 49.56], [4.12, 2.24, 49.46], [2.06, 19.61, 48.91], [2.06, 1.02, 48.18], [4.12, 21.11, 47.29], [4.12, 2.64, 47.09], [2.06, 20.4, 46.09], [2.06, 1.93, 45.91], [4.12, 0.7, 45.1], [4.12, 3.39, 44.4], [2.06, 20.65, 43.64], [2.06, 1.69, 43.47], [4.11, 0.01, 42.35], [4.12, 2.43, 42.17], [2.06, 19.69, 41.42], [2.06, 1.02, 40.69], [4.12, 21.14, 39.92], [4.12, 2.71, 39.74], [2.06, 20.43, 38.71], [2.06, 2.02, 38.47], [4.12, 0.79, 37.67], [4.12, 3.51, 36.87], [2.05, 20.88, 36.41], [2.06, 1.81, 36.05], [4.12, 5.16, 49.56], [4.12, 7.59, 49.46], [2.06, 3.58, 48.91], [2.06, 6.36, 48.18], [4.12, 5.08, 47.29], [4.12, 7.99, 47.09], [2.06, 4.37, 46.09], [2.06, 7.27, 45.91], [4.12, 6.04, 45.1], [4.12, 8.73, 44.4], [2.06, 4.62, 43.64], [2.06, 7.03, 43.47], [4.11, 5.36, 42.35], [4.12, 7.77, 42.17], [2.06, 3.66, 41.42], [2.06, 6.35, 40.69], [4.12, 5.13, 39.9], [4.12, 8.01, 39.74], [2.06, 4.41, 38.67], [2.06, 7.32, 38.46], [4.12, 6.1, 37.63], [4.12, 8.78, 36.88], [2.06, 4.72, 36.29], [2.06, 7.09, 36.08], [4.12, 10.5, 49.56], [4.12, 12.93, 49.46], [2.06, 8.92, 48.91], [2.06, 11.71, 48.18], [4.12, 10.43, 47.29], [4.12, 13.33, 47.09], [2.06, 9.71, 46.09], [2.06, 12.61, 45.91], [4.12, 11.39, 45.1], [4.12, 14.08, 44.4], [2.06, 9.96, 43.64], [2.06, 12.37, 43.47], [4.11, 10.7, 42.35], [4.12, 13.12, 42.17], [2.06, 9.0, 41.42], [2.06, 11.69, 40.69], [4.12, 10.45, 39.91], [4.11, 13.36, 39.75], [2.06, 9.72, 38.69], [2.06, 12.61, 38.43], [4.12, 11.38, 37.66], [4.13, 14.15, 36.8], [2.06, 9.94, 36.3], [2.07, 12.26, 36.04]], "largest_force_eV_per_A": 0.051}, "notes_on_the_results": {"warnings": ["The slab of Sb₂TeSe₂ carries a field, by which its levels are put 0.35 eV lower at the interface than in its middle. The values are less sure for that.", "In the slab of Sb₂TeSe₂, the elements' potentials have shifted from the bulk's by amounts that differ by 0.32 eV, and their mean places its edges.", "Alone, the slab of Sb₂TeSe₂ has states deep in its gap, as a face that isn't fully reconstructed does. Its bare levels, the dipole and the work may therefore be far from a real surface's, and so may the line-up where the crystals hardly bond.", "Spin–orbit coupling may close or invert Sb₂TeSe₂'s gap, so its edges may be out by a few tenths of an eV.", "The joined cell has rearranged, moving an atom of Te in Sb₂TeSe₂ by 1.6 Å, and another search could end elsewhere.", "The comparison with measurements had no search of the whole zone, and took every spin–orbit shift from r²SCAN, so it doesn't test how the edges of Sb₂TeSe₂ are found here."], "why_null": "Values of bare_ionisation_energy_eV and bare_electron_affinity_eV that aren't known to be sound are left out."}, "run_times": ["structure search with the learned potential PET-MAD and D3 (186 atoms): 331 s on 16 vCPUs (AMD EPYC).", "r²SCAN+rVV10 potentials and edges of a bulk crystal in our DFT code (5 atoms): 6 s on 16 vCPUs (AMD EPYC).", "HSE06 band edges of a bulk crystal in our DFT code (5 atoms): 21 s on 16 vCPUs (Intel Xeon).", "r²SCAN+rVV10 relaxation of a slab in our DFT code, 3 runs (90 to 186 atoms): 262 to 2,451 s each on 16 vCPUs (AMD EPYC, Intel Xeon).", "r²SCAN+rVV10 single point of a slab in our DFT code (186 atoms): 279 s on 60 vCPUs (AMD EPYC).", "r²SCAN+rVV10 single point of a slab in our DFT code, 2 runs (90 to 96 atoms): 114 to 135 s each on 16 vCPUs (AMD EPYC, Intel Xeon).", "HSE06 band edges of Sb₂TeSe₂, at listed points and over the zone, in our DFT code (5 atoms): 22 s on 16 vCPUs (Intel Xeon).", "HSE06 band edges of Sb₂TeSe₂ over the zone, without and with spin–orbit coupling, each started from r²SCAN, in our DFT code (5 atoms): 251 s on 16 vCPUs (Intel Xeon)."]}